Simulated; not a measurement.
{"series": "Paramagnetic vanadium on a cation's site, where that cation's formal charge and the defect's charge add to +2, with S = 3/2", "what_changes": "the host or the site, and with them perhaps the atom that holds the spin", "about": "These values are gathered from the members' own records, and the series may have further members that aren't given here. A pair of members is compared in the methods that have both. The methods disagree on it if two put it in opposite orders, each by more than any stated margin, and it's otherwise too close to tell if one is within that margin. Signs are counted likewise. A percentage is null where the mean size is within the margin. Agreement between methods doesn't show that they're right.", "quantities": [{"quantity": "the isotropic hyperfine coupling of ⁵¹V, in MHz", "methods_and_checks": ["These are calculated by DFT in VASP, in HSE06, a dielectric-dependent PBE0, r²SCAN and PBEsol, all at HSE06's static structure, with no spin–orbit coupling. Even in the hybrids, a small isotropic part can be off by tens of per cent or more for that reason, as each record's tests on radicals show. Each cell has one k-point. For the same spin density a coupling goes as 1/S. Against measured couplings, HSE06's median error in size was 7% for nuclei other than transition-metal guests' own, which passed our check, and 39% for those, which missed it: d³ and d⁵ ions were too small, and the d⁷ and d⁸ ions of Co, Ni and Cu too large."], "members": [{"member": "V_Al(-1) in wurtzite AlN", "HSE06": -87.8, "DD-PBE0": -88.3, "PBEsol": -73.2}, {"member": "V_Al(-1) in α-Al₂O₃", "HSE06": -131.0, "DD-PBE0": -137.0}, {"member": "V_Ga(-1) in zinc-blende GaAs", "note": "In PBEsol this coupling differs between the one k-point and a mesh by 11% of the larger.", "HSE06": -54.5, "DD-PBE0": -43.9, "PBEsol": -38.9}, {"member": "V_Ga(-1) in zinc-blende GaP", "HSE06": -54.4, "DD-PBE0": -46.6, "PBEsol": -39.9}, {"member": "V_Hf(-2) in hafnon, HfSiO₄", "HSE06": -156.0, "DD-PBE0": -158.0, "PBEsol": -132.0}, {"member": "V_Hf(-2) in monoclinic HfO₂", "HSE06": -146.0, "DD-PBE0": -145.0, "PBEsol": -120.0}, {"member": "V_Mg(0) in rock-salt MgO", "HSE06": -131.0, "DD-PBE0": -138.0}, {"member": "V_Si(-2) in orthorhombic Si₂N₂O", "HSE06": -96.0, "PBEsol": -70.2}, {"member": "V_Si(-2) in β-Si₃N₄", "HSE06": -93.0, "DD-PBE0": -94.5, "PBEsol": -76.0}, {"member": "V_Y(-1) in bixbyite Y₂O₃", "note": "on site 1 of Y's 2 kinds (6 O at a mean 2.28 Å in the crystal)", "HSE06": -128.0, "DD-PBE0": -131.0, "PBEsol": -97.7}, {"member": "V_Zr(-2) in monoclinic ZrO₂", "note": "a small coupling of Zr is rough", "HSE06": -145.0, "DD-PBE0": -142.0}]}, {"quantity": "the net spin in the space that is nearer to the guest than to any other atom, in electrons", "methods_and_checks": ["These are calculated by DFT in VASP, in HSE06, a dielectric-dependent PBE0, r²SCAN and PBEsol, all at HSE06's static structure, with no spin–orbit coupling. Even in the hybrids, a small isotropic part can be off by tens of per cent or more for that reason, as each record's tests on radicals show. Each cell has one k-point. For the same spin density a coupling goes as 1/S. Against measured couplings, HSE06's median error in size was 7% for nuclei other than transition-metal guests' own, which passed our check, and 39% for those, which missed it: d³ and d⁵ ions were too small, and the d⁷ and d⁸ ions of Co, Ni and Cu too large."], "members": [{"member": "V_Al(-1) in wurtzite AlN", "HSE06": 2.565, "DD-PBE0": 2.558, "r²SCAN": 2.508, "PBEsol": 2.4}, {"member": "V_Al(-1) in α-Al₂O₃", "HSE06": 2.65, "DD-PBE0": 2.663, "r²SCAN": 2.627, "PBEsol": 2.57}, {"member": "V_B(-1) in cubic BN", "HSE06": 2.245, "DD-PBE0": 2.227, "r²SCAN": 2.127, "PBEsol": 1.998}, {"member": "V_Ga(-1) in zinc-blende GaAs", "HSE06": 2.781, "DD-PBE0": 2.658, "r²SCAN": 2.677, "PBEsol": 2.504}, {"member": "V_Ga(-1) in zinc-blende GaP", "HSE06": 2.674, "DD-PBE0": 2.565, "r²SCAN": 2.555, "PBEsol": 2.409}, {"member": "V_Hf(-2) in hafnon, HfSiO₄", "HSE06": 2.732, "DD-PBE0": 2.735, "r²SCAN": 2.704, "PBEsol": 2.643}, {"member": "V_Hf(-2) in monoclinic HfO₂", "HSE06": 2.697, "DD-PBE0": 2.686, "r²SCAN": 2.635, "PBEsol": 2.532}, {"member": "V_Mg(0) in rock-salt MgO", "HSE06": 2.673, "DD-PBE0": 2.688, "r²SCAN": 2.648, "PBEsol": 2.585}, {"member": "V_Si(-2) in orthorhombic Si₂N₂O", "HSE06": 2.621, "DD-PBE0": 2.639, "r²SCAN": 2.572, "PBEsol": 2.474}, {"member": "V_Si(-2) in β-Si₃N₄", "HSE06": 2.498, "DD-PBE0": 2.497, "r²SCAN": 2.429, "PBEsol": 2.296}, {"member": "V_Y(-1) in bixbyite Y₂O₃", "note": "on site 1 of Y's 2 kinds (6 O at a mean 2.28 Å in the crystal)", "HSE06": 2.772, "DD-PBE0": 2.775, "r²SCAN": 2.731, "PBEsol": 2.659}, {"member": "V_Zr(-2) in monoclinic ZrO₂", "note": "a small coupling of Zr is rough", "HSE06": 2.689, "DD-PBE0": 2.671, "r²SCAN": 2.612, "PBEsol": 2.49}], "agreement": {"margin": 0.02, "all methods": {"on_each_member's_sign": {"agree": 12, "disagree": 0}, "on_each_pair's_order": {"agree": 46, "disagree": 9, "too_close_to_tell": 11}}, "DD-PBE0 against HSE06": {"on_each_member's_sign": {"agree": 12, "disagree": 0}, "on_each_pair's_order": {"agree": 50, "disagree": 5, "too_close_to_tell": 11}, "mean_difference": -0.0196, "mean_absolute_difference_as_percent_of_the_mean_size": 1.1, "mean_absolute_difference_in_changes_between_members_as_percent_of_their_mean_size": 30.3}, "r²SCAN against HSE06": {"on_each_member's_sign": {"agree": 12, "disagree": 0}, "on_each_pair's_order": {"agree": 55, "disagree": 2, "too_close_to_tell": 9}, "mean_difference": -0.0643, "mean_absolute_difference_as_percent_of_the_mean_size": 2.4, "mean_absolute_difference_in_changes_between_members_as_percent_of_their_mean_size": 26.6}, "PBEsol against HSE06": {"on_each_member's_sign": {"agree": 12, "disagree": 0}, "on_each_pair's_order": {"agree": 47, "disagree": 9, "too_close_to_tell": 10}, "mean_difference": -0.17, "mean_absolute_difference_as_percent_of_the_mean_size": 6.4, "mean_absolute_difference_in_changes_between_members_as_percent_of_their_mean_size": 54.5}}}]}